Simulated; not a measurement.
{"series": "Adsorption of compounds of Hf on GaN(0001), with NH₂ on three in four of the top Ga atoms and NH₃ on the rest", "what_changes": "the ligands", "about": "These values are gathered from the members' own records, and the series may have further members that aren't given here. A pair of members is compared in the methods that have both. The methods disagree on it if two put it in opposite orders, each by more than any stated margin, and it's otherwise too close to tell if one is within that margin. Signs are counted likewise. A percentage is null where the mean size is within the margin. Agreement between methods doesn't show that they're right.", "quantities": [{"quantity": "adsorption energy, in eV", "methods_and_checks": ["Plane-wave PAW DFT, with one adsorbate in a periodic slab's cell. A learned potential proposed the poses, r²SCAN+rVV10 relaxed the best, and the other functionals took its lowest structure, which they relaxed again on metals and left as it was elsewhere, so another form may be lower in them. Each value is for the lowest structure found in which the adsorbate stays whole, counted from the clean slab and the free adsorbate, and is negative for binding. A member that reacted in every start, or in effect in its lowest structure, is missing. Reactions weren't searched for and no barrier was calculated, so a member with no remark on a lower product may be only metastable too. Members can also differ in their cell, as each one's coverage shows, and unlike surfaces in their slab's thickness and in how fully they're ended."], "members": [{"member": "HfCl4", "note": "1.0 per nm²; Hf bonded to the surface's N at 2.29 Å, hydrogen-bonded; its class is unchecked against measurements", "r²SCAN+rVV10": -1.66, "rev-vdW-DF2": -1.3, "RPBE-D3": -1.31, "HSE06-D3": -1.95, "ωB97M-V": -1.82}, {"member": "Hf(NMe2)4", "note": "1.0 per nm²; no bond to the surface; its class is unchecked against measurements", "r²SCAN+rVV10": -0.75, "rev-vdW-DF2": -0.6, "RPBE-D3": -0.71, "HSE06-D3": -0.77, "ωB97M-V": -0.82}, {"member": "HfCp(NMe2)3", "note": "1.0 per nm²; no bond to the surface; its class is unchecked against measurements", "r²SCAN+rVV10": -0.79, "rev-vdW-DF2": -0.64, "RPBE-D3": -0.74, "HSE06-D3": -0.82, "ωB97M-V": -0.89}, {"member": "Hf(NEtMe)4", "note": "1.0 per nm²; no bond to the surface; without the slab its periodic images attract it by 0.09 eV in r²SCAN+rVV10; its class is unchecked against measurements", "r²SCAN+rVV10": -0.93, "rev-vdW-DF2": -0.79, "RPBE-D3": -0.9, "HSE06-D3": -0.98, "ωB97M-V": -1.03}], "agreement": {"margin": 0.05, "all methods": {"on_each_member's_sign": {"agree": 4, "disagree": 0}, "on_each_pair's_order": {"agree": 5, "disagree": 0, "too_close_to_tell": 1}}, "rev-vdW-DF2 against r²SCAN+rVV10": {"on_each_member's_sign": {"agree": 4, "disagree": 0}, "on_each_pair's_order": {"agree": 5, "disagree": 0, "too_close_to_tell": 1}, "mean_difference": 0.2, "mean_absolute_difference_as_percent_of_the_mean_size": 19.4, "mean_absolute_difference_in_changes_between_members_as_percent_of_their_mean_size": 23.0}, "RPBE-D3 against r²SCAN+rVV10": {"on_each_member's_sign": {"agree": 4, "disagree": 0}, "on_each_pair's_order": {"agree": 5, "disagree": 0, "too_close_to_tell": 1}, "mean_difference": 0.117, "mean_absolute_difference_as_percent_of_the_mean_size": 11.4, "mean_absolute_difference_in_changes_between_members_as_percent_of_their_mean_size": 33.8}, "HSE06-D3 against r²SCAN+rVV10": {"on_each_member's_sign": {"agree": 4, "disagree": 0}, "on_each_pair's_order": {"agree": 5, "disagree": 0, "too_close_to_tell": 1}, "mean_difference": -0.0975, "mean_absolute_difference_as_percent_of_the_mean_size": 9.4, "mean_absolute_difference_in_changes_between_members_as_percent_of_their_mean_size": 28.9}, "ωB97M-V against r²SCAN+rVV10": {"on_each_member's_sign": {"agree": 4, "disagree": 0}, "on_each_pair's_order": {"agree": 5, "disagree": 0, "too_close_to_tell": 1}, "mean_difference": -0.108, "mean_absolute_difference_as_percent_of_the_mean_size": 10.4, "mean_absolute_difference_in_changes_between_members_as_percent_of_their_mean_size": 9.4}}}]}